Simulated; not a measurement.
{"series": "Pairs of Si on a site of In with a defect between the sites in bixbyite In2O3, at the charge +2", "what_changes": "the partner", "about": "These values are gathered from the members' own records, and the series may have further members that aren't given here. A pair of members is compared in the methods that have both. The methods disagree on it if two put it in opposite orders, each by more than any stated margin, and it's otherwise too close to tell if one is within that margin. Signs are counted likewise. A percentage is null where the mean size is within the margin. Agreement between methods doesn't show that they're right.", "quantities": [{"quantity": "the relaxation volume with the Fermi level tied to the conduction band's edge, in Å³", "methods_and_checks": ["Plane-wave PAW DFT, from supercells' stresses, with each method on its own lattice. Against measurements, and as a share of their mean size, HSE06 missed the volumes of 12 dopants in Si, Ge, GaAs and diamond by 20% on average, the pressure shifts of 16 levels in Si, Ge, GaAs and InP by 19%, and the traceless dipoles of 6 defects in Si and diamond by 26%, with every clear sign right. Most of those levels' shifts are largely the band's own. No other host was checked, and so no oxide or nitride."], "members": [{"member": "an interstitial H", "HSE06": 7.5, "DD-r²SCAN": 6.8, "r²SCAN": 6.4}, {"member": "an interstitial O", "HSE06": 9.5, "DD-r²SCAN": 8.4, "r²SCAN": 7.8}], "agreement": {"margin": 0.7, "all methods": {"on_each_member's_sign": {"agree": 2, "disagree": 0}, "on_each_pair's_order": {"agree": 1, "disagree": 0}}, "DD-r²SCAN against HSE06": {"on_each_member's_sign": {"agree": 2, "disagree": 0}, "on_each_pair's_order": {"agree": 1, "disagree": 0}, "mean_difference": -0.9, "mean_absolute_difference_as_percent_of_the_mean_size": 10.6, "mean_absolute_difference_in_changes_between_members_as_percent_of_their_mean_size": 20.0}, "r²SCAN against HSE06": {"on_each_member's_sign": {"agree": 2, "disagree": 0}, "on_each_pair's_order": {"agree": 1, "disagree": 0}, "mean_difference": -1.4, "mean_absolute_difference_as_percent_of_the_mean_size": 16.5, "mean_absolute_difference_in_changes_between_members_as_percent_of_their_mean_size": 30.0}}}]}